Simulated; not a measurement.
{"formula": "CeGd4N5", "space_group": "I4/m", "property": "magnetic ground state among collinear orders", "method": {"name": "r²SCAN", "program": "dft", "known_error": "On compounds of Ce, Yb and the actinides in our tests, it told rightly whether a magnet has a net moment or is an antiferromagnet in 29 of 41, and gave moments to 30 of 43 that have no magnetic order. Its competing phases and elements may have used any of our builds. Put on one zero, their energies agreed within 0.13 meV per atom in nine of ten, but about one magnetic run in fifty ended in another state."}, "notes": ["The moments are spins alone, and a site's is that within a sphere whose radius is about 0.4 of its atom's shortest bond.", "A label such as N1 counts that element's sites, in the structure's order.", "The polarisation is averaged over about 0.1 eV.", "r²SCAN leaves the 4f electron of trivalent Ce at the Fermi level, which can make an insulator a metal. A partly filled 4f shell has several states in r²SCAN, and a calculation can end in one that is up to 0.1 eV per atom above the lowest.", "r²SCAN can give a metal moments that are too large, or that the real one lacks, and can choose the wrong order.", "The moment on Ce is the spin alone, without the orbital moment, which opposes the spin and is usually larger."], "caution": "Some of these results are doubtful; see the notes after them.", "structure": {"cell": {"a": 7.888, "c": 4.987}, "sites": [["Ce", "2a", 0, 0, 0], ["Gd", "8h", 0.1986, 0.3998, 0], ["N", "2b", 0, 0, 0.5], ["N", "8h", 0.0975, 0.7028, 0]], "relaxed_in": "r²SCAN", "starting_structure": "a guess, made by putting other elements into another crystal's structure, and relaxing or resizing it with learned potentials"}, "values": {"magnetic_order": "ferromagnetic", "kind_of_order_is_decided_in_this_method": true, "net_moment_μB_per_formula_unit": 28.65, "magnetisation_T": 2.15, "site_moments_μB": {"Ce": 0.41, "Gd": 6.94, "N1": -0.1, "N2": -0.11}, "spin_polarisation_at_fermi_level_percent": 73, "list_of_orders": [{"order": "parallel spins", "energy_meV_per_magnetic_atom": 0}, {"order": "spins opposed in 4/9 of the Gd–Gd pairs at 3.53 Å, half at 4.98 Å, none of the Ce–Ce pairs at 4.99 Å and half of the Ce–Gd pairs at 4.99 Å", "energy_meV_per_magnetic_atom": 6.5}, {"order": "spins opposed in 4/9 of the Gd–Gd pairs at 3.53 Å, 1/4 at 4.98 Å, none of the Ce–Ce pairs at 4.99 Å and half of the Ce–Gd pairs at 4.99 Å (0.3 μB on Ce)", "energy_meV_per_magnetic_atom": 6.8}, {"order": "spins opposed in half of the Gd–Gd pairs at 3.53 Å, all at 4.98 Å, all of the Ce–Ce pairs at 4.99 Å and all of the Ce–Gd pairs at 4.99 Å", "energy_meV_per_magnetic_atom": 10.5}]}, "ground_state": {"method": "r²SCAN", "program": "dft", "energy_above_hull_meV_per_atom": 2}, "notes_on_the_results": {"notes": ["By their coarse meshes of k-points, the list's energies can be several meV off.", "The pairs that N bridges at over 140° are Gd–N–Gd at 4.98 Å (178 to 179°) and 5.01 Å (180°); Ce–N–Ce at 4.99 Å (180°); and Ce–N–Gd at 4.99 Å (180°).", "This is the lowest state found from 11 collinear starts. The list's distances and energies, per Gd, are from rougher runs with fewer k-points, on the structure relaxed from parallel spins. With the two compared states relaxed and with the full k-points, the best other state (spins opposed in 39% of the Gd–Gd pairs at 3.53 Å, 3/4 at 4.98 Å, none of Ce–Ce at 4.99 Å and half of Ce–Gd at 4.99 Å) lies 5.8 meV per Gd higher. The list leaves out further states, from +6.9 up."]}}